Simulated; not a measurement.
{"reaction": "MoOCl4 + SiH(OSiH3)3 → MoO(Si(OSiH3)3)Cl3 + HCl", "site": "SiH(OSiH3)3 stands for a hydride. The surface is silica.", "what": "Exchange. It breaks Mo–Cl and H–Si, and makes Mo–Si and H–Cl.", "about": "In area-selective deposition, unwanted growth often starts at a few sites or flaws of the surface that should stay bare. This is one first reaction at such a site, of a precursor, a fragment of one, an inhibitor, a co-reactant or a by-product. The second reactant is a small molecule that stands for one site of a surface, and its other groups only cap the bonds that would go on into the solid. It's free in the gas, so it lacks the solid's stiffness, crowding and neighbouring sites, and a cap that bends round and binds can set a value or a trend. Each molecule is taken as a monomer, though some dimerise, as many of Al's do. The entropies and rates are those of two free molecules, so they don't give a chance of sticking to a surface. The reaction was listed by rule, so the same pair may react faster in another way, and its molecules may never have been made. A complex may be held by a cap, and needn't be the lowest. Formulas show which atoms were joined at the start, and no multiple bonds.", "method": {"program": "PySCF 2.15.1, in Gaussian basis sets with density fitting. Elements beyond Kr have scalar-relativistic core potentials, and lighter ones no relativity.", "search": "The learned potential OrbMol-v2 searched each molecule's shapes, conformers and spins. It sought the path from random guesses with the bonds half made, and by drawing the free molecules together, and followed each saddle down on both sides. Isomers of one complex are taken to interconvert freely.", "structures": "The lowest few forms of each molecule and the lowest path's saddles were relaxed in ωB97X-D3(BJ), in def2-TZVP with def2-SVP on C and H. So were that path's intermediates, and the reactants' complex and the deepest one where the potential binds them by over 34 kJ/mol, in one whole spin. That functional also gave the harmonic vibrations (by finite differences), the dipoles, the Mayer bond orders and the Hirshfeld charges, whose free atoms are spherical, spin-restricted Hartree–Fock ones. A structure that is marked as repeated is ωB97X-V's instead, as are its vibrations.", "energies": "Single points on those structures in def2-TZVPD, with no counterpoise correction. ωB97M-V is the main method, and each molecule has the spin that is lowest in it. Open shells are unrestricted, and so is a singlet saddle, pair's complex or molecule with a partly filled d shell, where ωB97X-D3(BJ) finds that lower. Those states were tested for stability only in that functional, from which the others start. The d⁰ molecules of Cr, Ru and Os were tested too, unless a doubt says otherwise, but are taken as open shells only where all four functionals prefer that by 8 kJ/mol or more, since exact exchange favours it. Other singlet molecules are restricted and untested. r²SCAN has no exact exchange, and usually puts barriers too low. Spin–orbit coupling is left out, but for the levels of free O, OH and halogen atoms, which are from separate first-order PBE0 runs in our DFT code.", "thermal_terms": "Ideal gases at 1 bar, of rigid rotors with unscaled harmonic vibrations, each in one conformer. The entropy of modes under about 100 cm⁻¹ is damped by Grimme's formula. All the methods share these terms.", "rates": "Transition-state theory from the free reactants over each saddle, with Eckart's tunnelling. That is in series with their meeting, as hard spheres 5 Å across, and with the products' parting, by detailed balance with such a meeting (or for a single product, with its falling apart at kT/h). They're forward rates, in the limit of high pressure, with any complex in a steady state. An error of 10 kJ/mol changes one eightfold at 300 °C. The shared entropies' error can be tenfold too, and isn't in the spread."}, "known_errors": ["Against measurements on small molecules, ωB97M-V missed three of our five marks. Its reaction enthalpies are off by 7 kJ/mol on average (8%) in 27 cases with no transition metal, which passed, and by 20 (24%) in 14 with one, which missed. Its 16 rates of abstraction are off threefold on average, which passed. Its 12 other rates are off twentyfold, and their changes between like cases by 106%, which missed. The worst are its only two of transition metals: Ti(NMe2)4 with NH3 is ten million times too slow, for no known reason, and Fe(CO)4 with H2, which changes spin, 20,000 times too fast. Its 20 activation energies are off by 7 kJ/mol (42%), which missed. In that order CCSD(T), which lacks that Ti case, is off by 6%, 16%, elevenfold, eightfold and 21%. Four more cases have no calculated rate. Nearly all the rates are of silanes and germanes, and none is of Mo, W, Ru, Rh or Ir, nor of an exchange between centres, a silylation, an addition to an oxo or a transfer of O.", "In 47 random cases with a rate, most of them small, a separate search from other random starts gave one over ten times higher in 1 (2%), by 300,000 times, and over ten times lower in 2.", "DFT refines only the potential's lowest saddle for a stage, unless that fails. ", "No site's model was checked against a measurement on a surface. So a small difference between two sites may be chance."], "molecules": {"MoOCl4": {"spin": "singlet", "reacting_bonds": ["Mo–Cl 2.27 Å, order 1.09"], "charges_e": ["Mo +0.82"], "dipole_D": 0.01, "symmetry_number": 4}, "SiH(OSiH3)3": {"spin": "singlet", "reacting_bonds": ["H–Si 1.47 Å, order 0.97"], "dipole_D": 0.9, "symmetry_number": 3}, "MoO(Si(OSiH3)3)Cl3": {"spin": "singlet", "reacting_bonds": ["Mo–Si 2.59 Å, order 0.77"], "charges_e": ["Mo +0.69"], "dipole_D": 1.27, "symmetry_number": 1}, "HCl": {"spin": "singlet", "reacting_bonds": ["H–Cl 1.28 Å, order 0.99"], "dipole_D": 1.26, "symmetry_number": 1}}, "reaction_enthalpy_at_298_K_kJ_mol": {"ωB97M-V": 7.0, "PW6B95-D3(BJ)": 16.7, "PBE0-D3(BJ)": 21.0, "r²SCAN-D4": 50.9, "range": "43.9 kJ/mol, 184% of their mean size", "signs": "agree"}, "of_which_zero_point_kJ_mol": -4.4, "reaction_entropy_at_298_K_J_mol_K": -34.0, "ωB97M-V_reaction_free_energy_at_1_bar_kJ_mol": {"100 °C": 19.7, "200 °C": 22.9, "300 °C": 25.9, "400 °C": 28.8}, "paths": [{"whole_spin": "singlet", "tries": 200, "path": "The lowest found. A lower one may exist.", "stages": [{"repeated": "So it was repeated in ωB97X-V, which gave any structure and vibrations here. ", "saddle_between": "the reactants' complex and the products' complex, by descents on the potential, whose saddle is like this one", "imaginary_mode_cm-1": "877i", "enthalpy_over_the_free_reactants_at_298_K_kJ_mol": {"ωB97M-V": 103.6, "PW6B95-D3(BJ)": 94.5, "PBE0-D3(BJ)": 88.6, "r²SCAN-D4": 95.8, "range": "15.0 kJ/mol, 16% of their mean size", "signs": "agree"}, "of_which_zero_point_kJ_mol": -6.0, "entropy_at_298_K_J_mol_K": -176.2, "parting": ["Mo–Cl 2.75 Å, order 0.53", "H–Si 1.77 Å, order 0.24"], "forming": ["Mo–Si 2.89 Å, order 0.53", "H–Cl 1.64 Å, order 0.36"], "other_bonds_between_the_two": ["Mo–H 1.91 Å, order 0.24"], "charge_on_the_first_reactants_atoms_e": -0.05, "structure_Å": "Mo 0.00 0.00 0.00; Cl -1.60 -1.06 1.24; Cl 1.63 -0.65 2.12; Cl 1.97 0.03 -1.18; Cl 0.05 2.01 0.97; O -0.95 0.15 -1.33; Si 0.40 -2.49 -3.38; H -0.39 -3.49 -4.14; H -0.03 -1.12 -3.74; H 1.85 -2.68 -3.65; O 0.09 -2.76 -1.77; Si 0.77 -2.77 -0.32; H 0.97 -1.43 0.83; O 0.04 -3.78 0.68; Si -1.32 -4.55 1.21; H -2.46 -4.21 0.32; H -1.60 -4.13 2.60; H -1.06 -6.00 1.16; O 2.35 -3.05 -0.38; Si 3.80 -3.12 0.41; H 4.62 -4.12 -0.31; H 3.58 -3.56 1.81; H 4.45 -1.80 0.36"}], "lowest_complexes_found": [{"what": "the reactants' complex", "enthalpy_over_the_free_reactants_at_298_K_kJ_mol": {"ωB97M-V": -46.1, "PW6B95-D3(BJ)": -51.0, "PBE0-D3(BJ)": -41.4, "r²SCAN-D4": -34.8, "range": "16.2 kJ/mol, 37% of their mean size", "signs": "agree"}, "entropy_at_298_K_J_mol_K": -192.0, "parting": ["Mo–Cl 2.28 Å, order 1.12", "H–Si 1.46 Å, order 0.99"], "forming": ["Mo–Si 3.65 Å, order 0.00", "H–Cl 2.87 Å, order 0.00"], "other_bonds_between_the_two": ["Mo–O 2.49 Å, order 0.17"], "charge_on_the_first_reactants_atoms_e": 0.06}]}], "rates": {"°C": [100, 200, 300, 400], "log10_rate_constant_cm3_per_molecule_and_s": {"ωB97M-V": [-30.0, -26.8, -24.7, -23.2], "PW6B95-D3(BJ)": [-28.7, -25.8, -23.9, -22.5], "PBE0-D3(BJ)": [-27.9, -25.2, -23.4, -22.1], "r²SCAN-D4": [-28.9, -26.0, -24.0, -22.6], "range": [2.1, 1.6, 1.3, 1.1]}, "ωB97M-V_log10_chance_per_collision": [-20.3, -17.2, -15.2, -13.7], "ωB97M-V_limited_at_300_°C_by": "a saddle", "ωB97M-V_tunnelling_factor_at_the_highest_saddle": [1.7, 1.4, 1.2, 1.2]}, "doubts": ["Some of these results are doubtful; see the notes after them."], "notes_on_the_results": {"doubts": ["In ωB97X-D3(BJ) MoO(Si(OSiH3)3)Cl3 has a singlet form at least 98 kJ/mol lower, in which a new O–Si bond has formed, so it may not last."]}, "run_times": ["search over shapes, conformers and spins, with the learned potential OrbMol-v2, 4 runs (2 to 21 atoms): 10 to 117 s each on 4 vCPUs (AMD EPYC, Intel Xeon).", "ωB97X-D3(BJ) relaxations and vibrations, and single points in four functionals, in PySCF, 2 runs (6 to 17 atoms): 326 to 1,118 s each on 8 vCPUs (AMD EPYC).", "ωB97X-D3(BJ) relaxations and vibrations, and single points in four functionals, in PySCF (21 atoms): 5,760 s on 32 vCPUs (AMD EPYC).", "ωB97X-D3(BJ) relaxations and vibrations, and single points in four functionals, in PySCF (2 atoms): 8 s on 4 vCPUs (AMD EPYC).", "search for a reaction's path, with the learned potential OrbMol-v2, 2 runs (23 atoms): 869 to 917 s each on 16 vCPUs (AMD EPYC).", "ωB97X-D3(BJ) saddle search and vibrations, and single points in four functionals, in PySCF (23 atoms): 7,269 s on 32 vCPUs (AMD EPYC).", "ωB97X-V saddle search and vibrations, and single points in four functionals, in PySCF (23 atoms): 7,351 s on 32 vCPUs (AMD EPYC).", "ωB97X-D3(BJ) relaxation of a complex, its vibrations, and single points in four functionals, in PySCF (23 atoms): 4,152 s on 32 vCPUs (AMD EPYC)."]}